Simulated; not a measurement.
{"formula": "Hf3NiAl2N", "space_group": "Fd-3m", "property": "Bader charges", "method": {"name": "r²SCAN, with Bader's analysis of the density", "program": "our DFT code", "known_error": "In our tests on over 100 crystals, our DFT code's and VASP's mean charges of an element differed by 0.01 e in the median, and by about 0.3 e at most, in perchlorates, where our DFT code's match a calculation with all the electrons."}, "notes": ["A Bader charge is not an oxidation state: in a salt it's usually smaller, and in an alloy it also counts how the atoms share the space.", "Our own script averages the atoms' charges, and gives any maximum of the density on a bond between two like atoms of a non-metal or metalloid to those atoms.", "Electrons between the atoms, as in an electride, count as an atom's unless the density has a maximum there.", "The values leave out spin–orbit coupling."], "structure": {"origin_choice": 2, "cell": {"a": 11.874}, "sites": [["Hf", "48f", 0.4356, 0.125, 0.125], ["Ni", "16c", 0, 0, 0], ["Al", "32e", 0.2049, 0.2049, 0.2049], ["N", "16d", 0.5, 0.5, 0.5]], "relaxed_in": "r²SCAN", "starting_structure": "a guess, made by putting other elements into another crystal's structure, and relaxing or resizing it with learned potentials"}, "values": {"mean_charges_e": {"Hf": 1.34, "Ni": -2.65, "Al": 0.31, "N": -1.98}, "mean_basin_volumes_Å3": {"Hf": 14.7, "Ni": 22.9, "Al": 13.1, "N": 11.5}}, "ground_state": {"method": "r²SCAN", "program": "our DFT code", "energy_above_hull_meV_per_atom": 0, "magnetic_order": "none"}, "run_times": {"this_property": ["Our DFT code, r²SCAN single point with Bader charges (28 atoms, 6×6×6 k-mesh): 27 s on 16 vCPUs (Intel Xeon)."]}}